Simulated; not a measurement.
{"property": "local vibrational modes of a defect", "host": "rhombohedral LaAlO₃", "formula": "LaAlO3", "defect": "Si on a site of Al paired with a vacancy of Al", "symbol": "Si_Al–v_Al", "charge": "-2", "space_group_of_the_host": "R-3c", "series": ["Local modes of Si on a site of Al paired with another defect, in rhombohedral LaAlO₃", "Local modes of Si_Al–v_Al in rhombohedral LaAlO₃, by charge", "Local modes of Si_Al–v_Al(-2) across hosts"], "method": "Every value is calculated by DFT, and not measured, in the plane-wave PAW program VASP 6.6.1, and is in the meta-GGA r²SCAN unless it's under another method's name. The cell has 80 sites, on the lattice of r²SCAN in our DFT code, with one mean-value k-point, a cutoff of 500 eV and the PAW files Al, La_GW, O_GW_new and Si. Its charge has a uniform background, and its forces no correction for that. Each run began with a rough one in PBEsol, from neutral atoms, whose mismatch in charge can set off a BRMIX warning there. The form and spin that it starts from were the lowest at this charge in HSE06, in a search of many sites, shapes and spins in our DFT code, on an earlier build, in which this charge is stable for some Fermi levels. That leaves out states whose carrier spreads into the host's bands. Such a search misses a lower form in about 4% of cases. r²SCAN relaxed that start, and moved the light atom (Si#1) by ±0.02 Å along three axes. The other force constants began as the perfect supercell's in r²SCAN, with guessed springs for new bonds. Those that a local mode needs were then calculated, by further moves along it, until at least 95% of it lay along calculated moves. That analysis is by our own code. To compare methods, the screened hybrid HSE06 and the GGAs PBEsol and RPBE were each set to relax the defect in that cell, and to move it there along the highest of those modes, up to three (only the highest of a degenerate set), allowing for a small change in their shape. All keep that one lattice. Each method's own would change its values. There is no dispersion term, spin–orbit coupling, temperature or zero-point expansion of the lattice.", "lab_check": "For modes of heavier atoms, r²SCAN passed a check against 45 measured lines in semiconductors, with none in an oxide. It found no mode for one. Its harmonic values of the rest were 2.0% off on average and 9% at worst, and its changes between defects in one host were 8% off, with the right sign in 269 of the 270 that were over 3%. HSE06 was about 2% off, and PBEsol and RPBE 3 to 4% too low. Over both H and heavier atoms, 45 isotope shifts were 4.6% off. Most of the measured lines were read in abstracts, reviews and tables, and no mode in a gap of the host's bands was among them.", "known_error": "In 95 defects in oxides, nitrides and other crystals with wide gaps, a cell of about twice this size changed local modes by 0.5% on average and 2.6% at most, but for one that relaxed otherwise. A 2×2×2 k-mesh changed those of about 120 defects by 0.2% on average and 3% at most. Harder PAW files at 950 eV changed 115 defects' modes by 0.5% on average and 7% at most. Moving every atom changed three defects' by at most 0.2%. A mode near a band's edge can count as local in one cell and not in another, and one can be missed if it's weakly localised, above all in a gap, or if it lies mostly on a displaced neighbour. Under 1,000 cm⁻¹ HSE06's values, which come from its forces, are now and then rough. ", "definitions": "A local mode here lies outside the perfect crystal's phonon bands (over 1% above their top, or in a gap and 2.5% clear of them), and has at least 30% of its kinetic energy on the light atoms and their neighbours. The defect's other atoms may have modes of their own, which are given apart, and only where they were calculated and lie over 2% above the bands. The point group is that of the atoms within about 3 Å of the defect, to 0.05 Å. Modes that it makes degenerate are given as one, at their mean, since the cell's shape and its k-points can split them, and can lower the point group too. Wavenumbers are harmonic unless they're called anharmonic, and are for each element's commonest isotope. Whether a mode shows in infrared absorption or Raman scattering isn't calculated. A light atom's force constants and own wavenumbers are with every other atom held, along its three principal axes, and aren't lines of a spectrum. Its quartiles are those of the wavenumbers among which its kinetic energy along that axis is shared once all atoms move. Inside the host's bands these are rough, since they rest mostly on the perfect crystal's force constants, and are no sharp lines. A small v is a vacancy.", "structure_in_r²SCAN": {"shape": "One Si lies on a 6-fold site of Al, with 6 O at 1.72 to 1.83 Å. A 6-fold site of Al is empty, 3.84 Å from the Si.", "point_group": "C1", "atoms_Å": {"Si#1": "0.000 0.000 0.000", "O#2": "-1.303 -0.572 0.960", "O#3": "1.370 0.571 -0.984", "O#4": "-1.181 0.875 -1.091", "O#5": "0.133 1.488 1.058", "O#6": "-0.144 -1.503 -1.037", "O#7": "1.164 -0.899 1.096", "O#8": "2.465 3.077 -1.077", "O#9": "2.801 -0.008 -3.223", "O#10": "3.837 2.481 -3.292", "O#11": "4.087 0.944 -1.104", "O#12": "1.174 2.129 -3.206"}, "largest_force_left_eV/Å": 0.01}, "electrons_in_r²SCAN": {"net_spin_μB": 0, "least_gap_within_one_spin_at_the_k_point_eV": 4.58, "energies_of_other_net_spins_above_it_unrelaxed_eV": {"2 μB": 4.61}}, "top_of_the_host's_phonon_bands_in_r²SCAN": "767 cm⁻¹, from the force constants of a perfect cell of 160 sites. Those lack the long-range field of the longest longitudinal optical waves, which may lie higher, or in a gap. Without that field a gap among the optical bands can also close, and a mode in it then isn't listed.", "local_modes": [{"r²SCAN_wavenumber_cm⁻¹": 797, "degeneracy": 1, "lies": "4% above the host's phonon bands, but so near them that the longest longitudinal optical waves, which the cell lacks, may reach it", "shares_of_its_kinetic_energy": {"Si#1": 0.14, "O#2": 0.13, "O#10": 0.1, "O#8": 0.09, "O#9": 0.08, "O#12": 0.08, "O#11": 0.08, "O#3": 0.06}, "moves_for_a_longest_of_1": {"Si#1": "0.58 0.27 -0.44", "O#2": "-0.74 -0.35 0.57", "O#3": "-0.43 -0.30 0.39", "O#4": "-0.13 0.03 -0.03", "O#5": "-0.04 0.06 0.11", "O#6": "-0.05 -0.12 -0.04", "O#7": "0.03 -0.07 0.10", "O#8": "-0.03 0.69 0.47", "O#9": "0.06 -0.64 -0.48", "O#10": "0.59 0.40 -0.53", "O#11": "0.59 -0.26 0.43", "O#12": "-0.57 0.29 -0.47"}, "changes_of_bonds_with_those_moves": {"Si#1–O#2": 1.77, "Si#1–O#3": -1.41, "Si#1–O#4": 0.1, "Si#1–O#6": 0.14, "Si#1–O#7": 0.13}, "isotopes_in_r²SCAN": [{"change": "³⁰Si in place of ²⁸Si at Si#1", "wavenumber_cm⁻¹": 794, "shift_cm⁻¹": -3.2}], "by_method_cm⁻¹": {"r²SCAN": 797, "HSE06": 799, "PBEsol": 773, "RPBE": 781}, "methods'_range_as_%_of_their_mean": 3.2}], "light_atoms_in_r²SCAN": [{"atom": "Si#1", "neighbours_Å": {"O#2": 1.717, "O#3": 1.78, "O#4": 1.83, "O#5": 1.831, "O#6": 1.832, "O#7": 1.834}, "principal_axes": [{"axis": "-0.76 -0.33 0.56", "force_constant_eV/Å²": 35.6, "own_wavenumber_cm⁻¹": 588, "quartiles_cm⁻¹": [400, 540, 720]}, {"axis": "0.33 0.55 0.77", "force_constant_eV/Å²": 21.6, "own_wavenumber_cm⁻¹": 458, "quartiles_cm⁻¹": [340, 470, 540]}, {"axis": "-0.56 0.76 -0.31", "force_constant_eV/Å²": 21.4, "own_wavenumber_cm⁻¹": 456, "quartiles_cm⁻¹": [340, 470, 540]}]}], "bonds_by_method_Å": {"mean from Si#1 to O#2 and O#3": {"r²SCAN": 1.749, "HSE06": 1.747, "PBEsol": 1.755, "RPBE": 1.758}}, "host_crystal": {"primitive_cell_Å": ["-2.6844 1.5498 4.3704", "-2.6844 -1.5498 -4.3704", "0.0000 -3.0997 4.3704"], "supercell_matrices": {"80 sites": [[0, 0, 2], [2, 0, 0], [0, 2, 0]]}}, "run_times": ["r²SCAN relaxation, force constants and local modes, in VASP, in the small cell (79 atoms): 6,222 s on 16 vCPUs (AMD EPYC).", "HSE06 relaxation and displacements, in VASP, in the small cell (79 atoms): 5,937 s on 32 vCPUs (AMD EPYC).", "PBEsol relaxation and displacements, in VASP, in the small cell, begun again by direct minimisation as density mixing had failed (79 atoms): 9,032 s on 16 vCPUs (Intel Xeon).", "RPBE relaxation and displacements, in VASP, in the small cell (79 atoms): 2,626 s on 16 vCPUs (AMD EPYC).", "r²SCAN single point at another spin, in VASP, in the small cell (79 atoms): 453 s on 16 vCPUs (AMD EPYC)."]}